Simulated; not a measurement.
{"reaction": "Ir(CH2CHCH2)(CO)3 + SiH2Cl2 → IrH(CH2CHCH2)(SiHCl2)(CO)3", "what": "Oxidative addition in the gas: the metal inserts into the Si–H bond of SiH2Cl2.", "abbreviations": {"CH2CHCH2": "allyl"}, "about": "One reaction of two uncharged molecules in the gas. The first is a precursor for atomic layer or chemical vapour deposition, a fragment of one or the product of its earlier exchanges, and the other a co-reactant, etchant, by-product or radical that it may meet. Such reactions run where doses overlap, and are only analogues of those on a surface. The reaction was listed by rule, so the same pair may react faster in another way, and its molecules may never have been made. Each is taken as a monomer, though some, such as BH3 and many of Al's, dimerise. Formulas show which atoms are joined, and no multiple bonds.", "method": {"program": "PySCF 2.15.1, in Gaussian basis sets with density fitting. Elements beyond Kr have scalar-relativistic core potentials, and lighter ones no relativity.", "search": "The learned potential OrbMol-v2 searched each molecule's shapes, conformers and spins. It sought the path from random guesses with the bonds half made, and by drawing the free molecules together, and followed each saddle down on both sides. Isomers of one complex are taken to interconvert freely.", "structures": "The lowest few forms of each molecule and the lowest path's saddles were relaxed in ωB97X-D3(BJ), in def2-TZVP with def2-SVP on C and H. So were that path's intermediates, and the reactants' complex and the deepest one where the potential binds them by over 34 kJ/mol, in one whole spin. That functional also gave the harmonic vibrations (by finite differences), the dipoles, the Mayer bond orders and the Hirshfeld charges, whose free atoms are spherical, spin-restricted Hartree–Fock ones.", "energies": "Single points on those structures in def2-TZVPD, with no counterpoise correction. ωB97M-V is the main method, and each molecule has the spin that is lowest in it. Open shells are unrestricted, and so is a singlet saddle, pair's complex or molecule with a partly filled d shell, where ωB97X-D3(BJ) finds that lower. Those states were tested for stability only in that functional, from which the others start. The d⁰ molecules of Cr, Ru and Os were tested too, unless a doubt says otherwise, but are taken as open shells only where all four functionals prefer that by 8 kJ/mol or more, since exact exchange favours it. Other singlet molecules are restricted and untested. r²SCAN has no exact exchange, and usually puts barriers too low. Spin–orbit coupling is left out, but for the levels of free O, OH and halogen atoms, which are from separate first-order PBE0 runs in our DFT code.", "thermal_terms": "Ideal gases at 1 bar, of rigid rotors with unscaled harmonic vibrations, each in one conformer. The entropy of modes under about 100 cm⁻¹ is damped by Grimme's formula. All the methods share these terms."}, "known_errors": ["Against measurements on small molecules, ωB97M-V missed three of our five marks. Its reaction enthalpies are off by 7 kJ/mol on average (8%) in 27 cases with no transition metal, which passed, and by 20 (24%) in 14 with one, which missed. Its 16 rates of abstraction are off threefold on average, which passed. Its 12 other rates are off twentyfold, and their changes between like cases by 106%, which missed. The worst are its only two of transition metals: Ti(NMe2)4 with NH3 is ten million times too slow, for no known reason, and Fe(CO)4 with H2, which changes spin, 20,000 times too fast. Its 20 activation energies are off by 7 kJ/mol (42%), which missed. In that order CCSD(T), which lacks that Ti case, is off by 6%, 16%, elevenfold, eightfold and 21%. Four more cases have no calculated rate. Nearly all the rates are of silanes and germanes, and none is of Mo, W, Ru, Rh or Ir, nor of an exchange between centres, a silylation, an addition to an oxo or a transfer of O.", "In 47 random cases with a rate, most of them small, a separate search from other random starts gave one over ten times higher in 1 (2%), by 300,000 times, and over ten times lower in 2.", "DFT refines only the potential's lowest saddle for a stage, unless that fails. "], "molecules": {"Ir(CH2CHCH2)(CO)3": {"spin": "singlet", "charges_e": ["Ir +0.07"], "dipole_D": 1.85, "symmetry_number": 1}, "SiH2Cl2": {"spin": "singlet", "reacting_bonds": ["Si–H 1.47 Å, order 0.94"], "charges_e": ["Si +0.35"], "dipole_D": 1.23, "symmetry_number": 2}, "IrH(CH2CHCH2)(SiHCl2)(CO)3": {"search": "This form is from a further search, which made its ligands change places. It's 22 kJ/mol under the first search's in ωB97M-V, from which the path was sought.", "spin": "singlet", "reacting_bonds": ["Ir–Si 2.36 Å, order 0.78", "Ir–H 1.62 Å, order 0.74"], "charges_e": ["Ir +0.03"], "dipole_D": 3.92, "symmetry_number": 1}}, "the_parted_bond_in_the_product": "Si–H 2.53 Å, order 0.12", "reaction_enthalpy_at_298_K_kJ_mol": {"ωB97M-V": -69.9, "PW6B95-D3(BJ)": -51.4, "PBE0-D3(BJ)": -58.1, "r²SCAN-D4": -49.2, "range": "20.7 kJ/mol, 36% of their mean size", "signs": "agree"}, "of_which_zero_point_kJ_mol": 4.2, "reaction_entropy_at_298_K_J_mol_K": -166.2, "ωB97M-V_reaction_free_energy_at_1_bar_kJ_mol": {"100 °C": -7.0, "200 °C": 10.7, "300 °C": 28.4, "400 °C": 46.0}, "paths": [{"whole_spin": "singlet", "tries": 216, "path": "The lowest found, which DFT didn't confirm whole, so it has no rate. A lower one may exist.", "stages": [{"no_saddle_in_DFT": "The potential has one between the reactants' complex and the product. DFT converged one from it, but its descents didn't reach those minima.", "electronic_energy_of_the_potentials_saddle_over_the_free_reactants_kJ_mol": {"ωB97M-V": 31.4, "PW6B95-D3(BJ)": 31.1, "PBE0-D3(BJ)": 29.3, "r²SCAN-D4": 33.4, "range": "4.1 kJ/mol, 13% of their mean size", "signs": "agree"}}]}], "doubts": ["Some of these results are doubtful; see the notes after them."], "notes_on_the_results": {"doubts": ["On the potential the singlet saddle's descent towards the reactants stops in a strained form, about 35 kJ/mol over them. The way between the two wasn't sought, so the barrier may be higher."]}, "run_times": ["search over shapes, conformers and spins, with the learned potential OrbMol-v2, 3 runs (5 to 20 atoms): 13 to 281 s each on 4 vCPUs (AMD EPYC, Intel Xeon).", "ωB97X-D3(BJ) relaxations and vibrations, and single points in four functionals, in PySCF (15 atoms): 1,408 s on 8 vCPUs (AMD EPYC).", "ωB97X-D3(BJ) relaxations and vibrations, and single points in four functionals, in PySCF (5 atoms): 66 s on 4 vCPUs (AMD EPYC).", "ωB97X-D3(BJ) relaxations and vibrations, and single points in four functionals, in PySCF, 3 runs (20 atoms): 2,753 to 8,951 s each on 16 vCPUs (AMD EPYC).", "search for a reaction's path, with the learned potential OrbMol-v2, 2 runs (20 atoms): 467 to 872 s each on 16 vCPUs (AMD EPYC, Intel Xeon).", "ωB97X-D3(BJ) saddle search and vibrations, and single points in four functionals, in PySCF (20 atoms): 21,313 s on 16 vCPUs (AMD EPYC).", "search for forms with the ligands in other places, with the learned potential OrbMol-v2 (20 atoms): 48 s on 4 vCPUs (Intel Xeon)."]}